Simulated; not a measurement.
{"reaction": "IrH(CO)4 + HCl → IrCl(CO)4 + H2", "what": "Protolysis in the gas: the Cl of HCl takes the place of H on Ir, and that leaves with its H.", "about": "One reaction of two uncharged molecules in the gas. The first is a precursor for atomic layer or chemical vapour deposition, a fragment of one or the product of its earlier exchanges, and the other a co-reactant, etchant, by-product or radical that it may meet. Such reactions run where doses overlap, and are only analogues of those on a surface. The reaction was listed by rule, so the same pair may react faster in another way, and its molecules may never have been made. Each is taken as a monomer, though some, such as BH3 and many of Al's, dimerise. Formulas show which atoms are joined, and no multiple bonds.", "method": {"program": "PySCF 2.15.1, in Gaussian basis sets with density fitting. Elements beyond Kr have scalar-relativistic core potentials, and lighter ones no relativity.", "search": "The learned potential OrbMol-v2 searched each molecule's shapes, conformers and spins. It sought the path from random guesses with the bonds half made, and by drawing the free molecules together, and followed each saddle down on both sides. Isomers of one complex are taken to interconvert freely.", "structures": "The lowest few forms of each molecule and the lowest path's saddles were relaxed in ωB97X-D3(BJ), in def2-TZVP with def2-SVP on C and H. So were that path's intermediates, and the reactants' complex and the deepest one where the potential binds them by over 34 kJ/mol, in one whole spin. That functional also gave the harmonic vibrations (by finite differences), the dipoles, the Mayer bond orders and the Hirshfeld charges, whose free atoms are spherical, spin-restricted Hartree–Fock ones.", "energies": "Single points on those structures in def2-TZVPD, with no counterpoise correction. ωB97M-V is the main method, and each molecule has the spin that is lowest in it. Open shells are unrestricted, and so is a singlet saddle, pair's complex or molecule with a partly filled d shell, where ωB97X-D3(BJ) finds that lower. Those states were tested for stability only in that functional, from which the others start. The d⁰ molecules of Cr, Ru and Os were tested too, unless a doubt says otherwise, but are taken as open shells only where all four functionals prefer that by 8 kJ/mol or more, since exact exchange favours it. Other singlet molecules are restricted and untested. r²SCAN has no exact exchange, and usually puts barriers too low. Spin–orbit coupling is left out, but for the levels of free O, OH and halogen atoms, which are from separate first-order PBE0 runs in our DFT code.", "CCSD(T)": "On restricted Hartree–Fock orbitals with a frozen core, in def2-TZVPP, plus MP2's change on going to def2-QZVPP. It isn't extrapolated to a complete basis. Transition metals' outer s and p shells, and the d shells of Ga to Br and In to I, are correlated in these valence bases with no counterpoise correction, which overbinds their saddles and complexes (by up to 26 kJ/mol, or 39%, in a few tests in MP2).", "thermal_terms": "Ideal gases at 1 bar, of rigid rotors with unscaled harmonic vibrations, each in one conformer. The entropy of modes under about 100 cm⁻¹ is damped by Grimme's formula. All the methods share these terms."}, "known_errors": ["Against measurements on small molecules, ωB97M-V missed three of our five marks. Its reaction enthalpies are off by 7 kJ/mol on average (8%) in 27 cases with no transition metal, which passed, and by 20 (24%) in 14 with one, which missed. Its 16 rates of abstraction are off threefold on average, which passed. Its 12 other rates are off twentyfold, and their changes between like cases by 106%, which missed. The worst are its only two of transition metals: Ti(NMe2)4 with NH3 is ten million times too slow, for no known reason, and Fe(CO)4 with H2, which changes spin, 20,000 times too fast. Its 20 activation energies are off by 7 kJ/mol (42%), which missed. In that order CCSD(T), which lacks that Ti case, is off by 6%, 16%, elevenfold, eightfold and 21%. Four more cases have no calculated rate. Nearly all the rates are of silanes and germanes, and none is of Mo, W, Ru, Rh or Ir, nor of an exchange between centres, a silylation, an addition to an oxo or a transfer of O.", "In 47 random cases with a rate, most of them small, a separate search from other random starts gave one over ten times higher in 1 (2%), by 300,000 times, and over ten times lower in 2.", "DFT refines only the potential's lowest saddle for a stage, unless that fails. "], "molecules": {"IrH(CO)4": {"spin": "singlet", "reacting_bonds": ["Ir–H 1.62 Å, order 0.76"], "charges_e": ["Ir -0.02"], "dipole_D": 0.79, "symmetry_number": 3}, "HCl": {"spin": "singlet", "reacting_bonds": ["H–Cl 1.28 Å, order 0.99"], "dipole_D": 1.26, "symmetry_number": 1}, "IrCl(CO)4": {"spin": "singlet", "reacting_bonds": ["Ir–Cl 2.38 Å, order 0.70"], "charges_e": ["Ir +0.06"], "dipole_D": 3.77, "symmetry_number": 3}, "H2": {"spin": "singlet", "reacting_bonds": ["H–H 0.76 Å, order 1.00"], "dipole_D": 0.0, "symmetry_number": 2}}, "reaction_enthalpy_at_298_K_kJ_mol": {"ωB97M-V": 16.9, "PW6B95-D3(BJ)": 12.6, "PBE0-D3(BJ)": 21.5, "r²SCAN-D4": 15.4, "CCSD(T)": 17.6, "range": "8.9 kJ/mol, 53% of their mean size", "signs": "agree"}, "of_which_zero_point_kJ_mol": -10.0, "reaction_entropy_at_298_K_J_mol_K": -22.7, "ωB97M-V_reaction_free_energy_at_1_bar_kJ_mol": {"100 °C": 25.5, "200 °C": 27.7, "300 °C": 29.8, "400 °C": 31.7}, "paths": [{"whole_spin": "singlet", "tries": 192, "path": "The lowest found, which DFT didn't confirm whole, so it has no rate. A lower one may exist.", "stages": [{"no_saddle_in_DFT": "The potential has one between the reactants' complex and the products' complex. DFT converged one from it, but its descents didn't reach those minima.", "electronic_energy_of_the_potentials_saddle_over_the_free_reactants_kJ_mol": {"ωB97M-V": 157.6, "PW6B95-D3(BJ)": 152.3, "PBE0-D3(BJ)": 157.1, "r²SCAN-D4": 156.1, "range": "5.3 kJ/mol, 3% of their mean size", "signs": "agree"}}]}], "run_times": ["search over shapes, conformers and spins, with the learned potential OrbMol-v2, 4 runs (2 to 10 atoms): 10 to 39 s each on 4 vCPUs (AMD EPYC, Intel Xeon).", "ωB97X-D3(BJ) relaxations and vibrations, and single points in four functionals, in PySCF, 2 runs (10 atoms): 663 to 1,867 s each on 8 vCPUs (AMD EPYC, Intel Xeon).", "ωB97X-D3(BJ) relaxations and vibrations, and single points in four functionals, in PySCF, 2 runs (2 atoms): 8 s each on 4 vCPUs (AMD EPYC).", "search for a reaction's path, with the learned potential OrbMol-v2, 2 runs (12 atoms): 277 to 656 s each on 16 vCPUs (AMD EPYC, Intel Xeon).", "ωB97X-D3(BJ) saddle search and vibrations, and single points in four functionals, in PySCF (12 atoms): 2,713 s on 8 vCPUs (AMD EPYC).", "CCSD(T) in a triple-zeta basis, and MP2 in that and a quadruple-zeta one, in PySCF (10 atoms): 3,558 s on 16 vCPUs (AMD EPYC).", "CCSD(T) in a triple-zeta basis, and MP2 in that and a quadruple-zeta one, in PySCF, 2 runs (2 atoms): 4 s each on 4 vCPUs (AMD EPYC).", "CCSD(T) in a triple-zeta basis, and MP2 in that and a quadruple-zeta one, in PySCF (10 atoms): 5,476 s on 32 vCPUs (Intel Xeon)."]}